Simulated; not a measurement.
{"material": "R-3c LaAlO₃(10-14) on F-43m SiGe(110)", "family": "junctions of semiconductors and insulators", "design": {"substrate": "SiGe", "film": "LaAlO3", "fit": 1}, "method": "One abrupt interface between two stoichiometric slabs in vacuum, at 0 K, with the film strained to the substrate. Indices are on the axes of each space group's standard setting. Each crystal was relaxed beforehand in r²SCAN+rVV10 in VASP. The learned potential PET-MAD ranked its faces and endings, and with D3 chose the arrangement, and but for magnetic metals and some other magnets set the film's thinning and inner displacements and each slab's far face, which DFT holds as they are. r²SCAN+rVV10 in our DFT code (PAW, 480 eV, dipole correction) relaxed up to 6 Å on each side of the interface, and the same atoms of each slab alone, for up to three pairs of endings. The values are those of the pair with the highest work of separation less the cost of its two cuts, which is the potential's less what the bare slabs gain in DFT. Band edges are those of the unstrained bulk crystals in HSE06, plus any spin–orbit shift from r²SCAN in VASP, lined up by the atoms' potentials in each slab's middle, and followed to the interface along any field there.", "check_against_measurements": {"summary": "The valence offsets were compared with published measurements on 103 pairs, whatever face was measured, and the conduction offsets on 40, many of them derived from measured gaps. They were 0.91 and 0.93 eV off (root mean square). Half of the valence offsets were within 0.38 eV, but 19 missed by over 1 eV, and the worst by 3.9 eV. Sorted afterwards, those with a face that is said to be made neutral by a partly filled plane, or with a warning of a field, did no better than predicting no change, and those with a gap of over 6 eV were about 1.2 eV off. The work and the dipole are unchecked. About a fifth of the library was added after this comparison: most of its magnets, ordered alloys and semimetals, every crystal of over 24 atoms, and those with Pr, Nd or a noble gas.", "properties": {"valence offset": {"bar": "missed, with a mean error in a change of 0.92 eV, against a bar of 0.35 and 1.76 for predicting no change", "least_change_taken_as_resolved": "0.95 eV"}, "conduction offset": {"bar": "missed, with a mean error in a change of 0.70 eV, against a bar of 0.35 and 1.42 for predicting no change", "least_change_taken_as_resolved": "0.95 eV"}}}, "known_limit": "Our DFT code often warns that a k-mesh, which is shifted off Γ, lacks the crystal's symmetry. For 107 bulk crystals with that warning, the HSE06 gaps were within 0.1 eV of VASP's. Its effect on the slabs is untested.", "warnings": ["Nothing tests how far the two crystals would react in time, or whether this interface could be grown. Other faces, endings or oxygen contents can give very different values."], "caution": "Some of these results are doubtful; see the notes after them.", "substrate": {"formula": "SiGe", "space_group": "F-43m", "lattice_lengths_A": [5.53, 5.53, 5.53], "face": "(110)", "cells_in_the_ending": 1, "outer_planes_before_relaxing": "SiGe, SiGe at 2.0 Å", "on_the_relaxed_bare_face": "each element's outermost atom lies at a depth of 0.0 Å for Ge and 0.8 Å for Si", "hse06_gap_eV": 1.01, "r2scan_rvv10_gap_without_spin_orbit_coupling_eV": 0.72, "spin_orbit_coupling_included": true, "bare_ionisation_energy_eV": 5.16, "bare_electron_affinity_eV": 4.15}, "film": {"formula": "LaAlO3", "space_group": "R-3c", "lattice_lengths_A": [5.35, 5.35, 13.066], "face": "(10-14)", "cells_in_the_ending": 1, "outer_planes_before_relaxing": "O₂, La₂Al₂O₂ at 1.4 Å, O₄ at 2.7 Å (the cut goes through a plane of O₄, and leaves it partly filled, with O₂)", "on_the_relaxed_bare_face": "each element's outermost atom lies at a depth of 0.0 Å for O, 0.9 Å for La and 1.1 Å for Al", "note": "The lattice lengths are the unstrained crystal's, and the bare levels the strained film's.", "hse06_gap_eV": 5.24, "r2scan_rvv10_gap_without_spin_orbit_coupling_eV": 4.34, "spin_orbit_coupling_included": true, "bare_ionisation_energy_eV": 7.34, "bare_electron_affinity_eV": 2.1}, "fit": "1 cell of LaAlO₃(10-14) on 2 of SiGe(110), with [1-210] along [001], in 43.3 Å² and 122 atoms; the film is strained by +3.5% and +3.4% in the plane and −1.4% along its normal", "values": {"valence_offset_eV": -4.79, "conduction_offset_eV": -0.55, "work_of_separation_J_per_m2": 2.06, "shortest_distance_across_A": 1.74, "interface_dipole_eV": -2.6, "alignment": "staggered (type II), with the lower conduction edge in LaAlO₃ and the higher valence edge in SiGe"}, "standard_errors": {}, "definitions": {"valence_offset_eV": "The film's valence edge less the substrate's.", "conduction_offset_eV": "The film's conduction edge less the substrate's.", "work_of_separation_J_per_m2": "The energy to part the interface into two relaxed slabs, with the film still strained.", "shortest_distance_across_A": "The shortest distance between an atom of the substrate and one of the film.", "interface_dipole_eV": "How far joining raises the film's levels against the substrate's, from where a common vacuum level puts them."}, "search": ["the learned potential PET-MAD, with D3's dispersion, relaxed 32 placings of 3 pairs of endings, and has a work of separation of 2.29 J/m² for this one", "SiGe ends, before relaxing and in one cell of its face, in SiGe, SiGe at 2.0 Å", "LaAlO₃ ends, before relaxing and in one cell of its face, in O₂, La₂Al₂O₂ at 1.4 Å, O₄ at 2.7 Å (the cut goes through a plane of O₄, and leaves it partly filled, with O₂)", "the far face of SiGe, away from the interface, is capped with hydrogen, which the count of atoms includes"], "other_endings": ["in the same DFT with LaAlO₃ ending in O₂, La₂Al₂O₂ at 1.3 Å, O₄ at 2.6 Å (the cut goes through a plane of O₄, and leaves it partly filled, with O₂), which ranks 0.30 J/m² behind: valence offset −4.05 eV, conduction offset +0.19 eV, dipole −1.81 eV and work of separation 1.58 J/m², with a bare ionisation energy of 7.39 eV for LaAlO₃ and O–Si nearest across (its joined cell's furthest atom, of O, moved 0.31 Å; less sure, for states deep in a bare slab's gap)", "in the same DFT with LaAlO₃ ending in another arrangement of the same planes, which ranks 0.42 J/m² behind: valence offset −4.17 eV, conduction offset +0.07 eV, dipole −1.76 eV and work of separation 1.66 J/m², with a bare ionisation energy of 7.57 eV for LaAlO₃ and O–Si nearest across (its joined cell's furthest atom, of O, moved 0.43 Å; less sure, for states deep in a bare slab's gap)"], "bonding": "shortest distance across 1.74 Å (O–Si, the film's atom first); contacts within 1.17 times their covalent radii and 0.7 Å of both atoms' shortest: O–Si 4.6 per nm² at 1.74–1.76 Å, La–Ge 4.6 per nm² at 3.13–3.14 Å", "structure": {"cell_A": [[0.0, 5.53, 0.0], [-7.821, 0.0, 0.0], [0.0, 0.0, 56.0]], "symbols": "Ge Si Ge Si Ge Si Ge Si Ge Si Ge Si Ge Si Ge Si Ge Si Ge Si Ge Si Ge Si H H Ge Si Ge Si Ge Si Ge Si Ge Si Ge Si Ge Si Ge Si Ge Si Ge Si Ge Si Ge Si H H O O La La Al Al O O O O O O La La Al Al O O O O O O La La Al Al O O O O O O La La Al Al O O O O O O La La Al Al O O O O O O La La Al Al O O O O O O La La Al Al O O O O", "substrate_atoms": 52, "positions_from_the_learned_potential_A": [[-1.95, 2.75, 8.14], [-7.81, 1.4, 8.12], [-3.9, 0.0, 10.06], [-1.95, 4.15, 10.06], [-1.95, 2.77, 12.01], [-3.91, 1.38, 12.01], [-3.91, 0.0, 13.97], [-1.96, 4.15, 13.97], [-1.96, 2.77, 15.92], [-3.91, 1.38, 15.92], [-3.91, 5.53, 17.88], [-1.96, 4.15, 17.88], [-1.96, 2.77, 19.83], [-3.91, 1.38, 19.83], [-3.91, 0.0, 21.79], [-1.96, 4.15, 21.79], [-1.96, 2.77, 23.74], [-3.91, 1.38, 23.74], [-3.91, 0.0, 25.7], [-1.96, 4.14, 25.71], [-1.96, 2.74, 27.65], [-3.92, 1.35, 27.68], [-3.91, 0.1, 29.7], [-1.95, 4.23, 29.55], [-1.95, 3.64, 6.88], [-7.81, 0.52, 6.91], [-5.86, 2.75, 8.14], [-3.9, 1.4, 8.12], [-7.81, 0.0, 10.06], [-5.86, 4.15, 10.06], [-5.86, 2.77, 12.01], [-7.82, 1.38, 12.01], [0.0, 0.0, 13.97], [-5.87, 4.15, 13.97], [-5.87, 2.77, 15.92], [0.0, 1.38, 15.92], [0.0, 5.53, 17.88], [-5.87, 4.15, 17.88], [-5.87, 2.77, 19.83], [0.0, 1.38, 19.83], [0.0, 0.0, 21.79], [-5.87, 4.15, 21.79], [-5.87, 2.77, 23.74], [0.0, 1.38, 23.74], [-0.0, 5.53, 25.69], [-5.87, 4.14, 25.72], [-5.87, 2.74, 27.66], [-0.01, 1.35, 27.66], [-0.01, 0.13, 29.69], [-5.88, 4.22, 29.58], [-5.86, 3.64, 6.88], [-3.9, 0.52, 6.91], [-5.93, 2.93, 49.12], [-1.93, 2.96, 49.05], [-3.93, 2.02, 48.2], [-0.02, 1.92, 48.12], [-5.93, 4.4, 48.0], [-1.93, 4.43, 47.96], [-3.95, 4.45, 47.99], [-0.01, 4.77, 48.09], [-2.08, 0.57, 47.07], [-6.04, 3.26, 46.61], [-5.79, 0.48, 46.95], [-1.84, 3.36, 46.5], [-7.82, 4.61, 45.41], [-3.97, 4.62, 45.48], [-1.97, 1.8, 45.46], [-5.89, 1.82, 45.47], [-0.02, 1.6, 45.46], [-3.93, 1.95, 45.48], [-6.01, 3.19, 44.13], [-2.09, 0.26, 44.3], [-1.85, 3.0, 43.96], [-5.76, 0.43, 44.15], [-3.93, 1.8, 42.83], [-0.02, 1.79, 42.83], [-5.88, 4.56, 42.83], [-1.97, 4.56, 42.83], [-3.92, 4.38, 42.84], [-0.02, 4.74, 42.82], [-2.1, 0.53, 41.62], [-5.99, 3.07, 41.62], [-5.74, 0.3, 41.41], [-1.85, 3.29, 41.4], [-0.01, 4.57, 40.2], [-3.92, 4.56, 40.2], [-1.96, 1.8, 40.2], [-5.87, 1.8, 40.2], [-0.0, 1.62, 40.21], [-3.92, 1.98, 40.18], [-6.0, 3.3, 38.99], [-2.07, 0.3, 38.99], [-1.82, 3.07, 38.77], [-5.75, 0.53, 38.77], [-3.91, 1.8, 37.56], [-0.0, 1.79, 37.57], [-5.87, 4.56, 37.57], [-1.96, 4.56, 37.56], [-3.91, 4.38, 37.57], [-0.0, 4.74, 37.55], [-2.05, 0.43, 36.22], [-5.96, 3.06, 36.35], [-5.77, 0.28, 36.07], [-1.86, 3.23, 36.19], [-0.01, 4.56, 35.01], [-3.87, 4.55, 34.99], [-1.95, 1.82, 34.91], [-5.86, 1.81, 34.91], [-7.82, 1.68, 34.91], [-3.92, 1.9, 34.92], [-5.93, 3.3, 33.75], [-2.02, 0.58, 33.41], [-1.89, 3.2, 33.64], [-5.81, 0.69, 33.29], [-3.9, 2.05, 32.28], [-7.81, 2.01, 32.3], [-5.87, 4.59, 32.46], [-1.93, 4.57, 32.44], [-3.92, 4.48, 32.55], [-0.0, 4.64, 32.55], [-5.9, 3.37, 31.08], [-1.93, 3.37, 31.04]], "relaxed_positions_A": [[-1.95, 2.75, 8.14], [-7.81, 1.4, 8.12], [-3.9, 0.0, 10.06], [-1.95, 4.15, 10.06], [-1.95, 2.77, 12.01], [-3.91, 1.38, 12.01], [-3.91, 0.0, 13.97], [-1.96, 4.15, 13.97], [-1.96, 2.77, 15.92], [-3.91, 1.38, 15.92], [-3.91, 5.53, 17.88], [-1.96, 4.15, 17.88], [-1.96, 2.77, 19.83], [-3.91, 1.38, 19.83], [-3.91, 0.0, 21.79], [-1.96, 4.15, 21.79], [-1.96, 2.77, 23.74], [-3.91, 1.38, 23.74], [-3.91, 0.0, 25.7], [-1.96, 4.15, 25.7], [-1.96, 2.74, 27.65], [-3.91, 1.36, 27.67], [-3.91, 0.1, 29.71], [-1.94, 4.22, 29.53], [-1.95, 3.64, 6.88], [-7.81, 0.52, 6.91], [-5.86, 2.75, 8.14], [-3.9, 1.4, 8.12], [-7.81, 0.0, 10.06], [-5.86, 4.15, 10.06], [-5.86, 2.77, 12.01], [-7.82, 1.38, 12.01], [0.0, 0.0, 13.97], [-5.87, 4.15, 13.97], [-5.87, 2.77, 15.92], [0.0, 1.38, 15.92], [0.0, 5.53, 17.88], [-5.87, 4.15, 17.88], [-5.87, 2.77, 19.83], [0.0, 1.38, 19.83], [0.0, 0.0, 21.79], [-5.87, 4.15, 21.79], [-5.87, 2.77, 23.74], [0.0, 1.38, 23.74], [0.0, 5.53, 25.69], [-5.86, 4.15, 25.71], [-5.87, 2.75, 27.67], [0.0, 1.37, 27.65], [-0.01, 0.14, 29.69], [-5.88, 4.22, 29.57], [-5.86, 3.64, 6.88], [-3.9, 0.52, 6.91], [-5.94, 2.95, 49.08], [-1.94, 2.97, 49.01], [-3.94, 2.03, 48.16], [-0.02, 1.94, 48.09], [-5.93, 4.41, 47.96], [-1.93, 4.44, 47.93], [-3.95, 4.47, 47.96], [-0.02, 4.78, 48.06], [-2.08, 0.58, 47.04], [-6.05, 3.27, 46.57], [-5.79, 0.5, 46.91], [-1.84, 3.37, 46.47], [-7.82, 4.62, 45.38], [-3.97, 4.63, 45.45], [-1.98, 1.81, 45.43], [-5.89, 1.83, 45.43], [-0.03, 1.61, 45.43], [-3.93, 1.96, 45.45], [-6.02, 3.2, 44.09], [-2.1, 0.27, 44.27], [-1.85, 3.01, 43.93], [-5.77, 0.44, 44.11], [-3.93, 1.81, 42.79], [-0.02, 1.81, 42.79], [-5.88, 4.58, 42.79], [-1.97, 4.58, 42.79], [-3.93, 4.4, 42.8], [-0.02, 4.76, 42.78], [-2.1, 0.55, 41.59], [-6.0, 3.08, 41.59], [-5.74, 0.31, 41.37], [-1.85, 3.31, 41.37], [-0.01, 4.58, 40.16], [-3.92, 4.57, 40.16], [-1.97, 1.81, 40.16], [-5.88, 1.81, 40.16], [-0.01, 1.63, 40.17], [-3.93, 1.99, 40.15], [-6.01, 3.31, 38.95], [-2.08, 0.32, 38.95], [-1.83, 3.08, 38.74], [-5.76, 0.54, 38.74], [-3.92, 1.81, 37.53], [-0.01, 1.81, 37.53], [-5.87, 4.58, 37.53], [-1.96, 4.58, 37.53], [-3.91, 4.4, 37.54], [-0.01, 4.76, 37.52], [-2.07, 0.46, 36.21], [-5.98, 3.04, 36.37], [-5.76, 0.28, 36.05], [-1.85, 3.24, 36.19], [-0.01, 4.59, 34.95], [-3.88, 4.58, 34.92], [-1.96, 1.84, 34.88], [-5.86, 1.83, 34.88], [-7.82, 1.65, 34.91], [-3.92, 1.95, 34.93], [-5.95, 3.35, 33.78], [-2.05, 0.6, 33.39], [-1.87, 3.23, 33.64], [-5.78, 0.72, 33.26], [-3.9, 2.04, 32.19], [-7.82, 1.99, 32.22], [-5.88, 4.6, 32.44], [-1.93, 4.57, 32.41], [-3.91, 4.47, 32.54], [0.0, 4.69, 32.54], [-5.91, 3.34, 31.09], [-1.91, 3.34, 31.04]], "largest_force_eV_per_A": 0.07}, "notes_on_the_results": {"warnings": ["Alone, the slab of SiGe has states deep in its gap, as a face that isn't fully reconstructed does. Its bare levels, the dipole and the work may therefore be far from a real surface's, and so may the line-up where the crystals hardly bond.", "In the slab of LaAlO₃, the elements' potentials have shifted from the bulk's by amounts that differ by 0.27 eV, and their mean places its edges.", "LaAlO₃'s bare levels, and so the dipole, are those of its partly filled plane, and may be far from a real surface's. So may the line-up, where the crystals hardly bond."]}, "run_times": ["structure search with the learned potential PET-MAD and D3 (122 atoms): 335 s on 16 vCPUs (Intel Xeon).", "r²SCAN+rVV10 potentials and edges of a bulk crystal in our DFT code, 2 runs (2 to 10 atoms): 3 to 9 s each on 16 vCPUs (AMD EPYC, Intel Xeon).", "HSE06 band edges of a bulk crystal in our DFT code, 2 runs (2 to 10 atoms): 4 to 6 s each on 16 vCPUs (AMD EPYC).", "r²SCAN+rVV10 relaxation of a slab in our DFT code, 7 runs (52 to 122 atoms): 42 to 433 s each on 16 vCPUs (AMD EPYC).", "r²SCAN+rVV10 single point of a slab in our DFT code, 7 runs (52 to 122 atoms): 34 to 161 s each on 16 vCPUs (AMD EPYC)."]}